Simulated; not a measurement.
{"reaction": "Si(OCH3)3(CH2CH2CH3) + cyclo[CH2SiH2CH2SiH2] → Si(OCH3)2(CH2CH2CH3)(CH2SiH2CH2SiH2OCH3)", "site": "cyclo[CH2SiH2CH2SiH2] stands for a carbosilane ring of two Si. The surface is a low-k SiOCH.", "what": "Exchange, which opens the ring. It breaks Si–O and Si–C, and makes Si–C and Si–O.", "about": "In area-selective deposition, unwanted growth often starts at a few sites or flaws of the surface that should stay bare. This is one first reaction at such a site, of a precursor, a fragment of one, an inhibitor, a co-reactant or a by-product. The second reactant is a small molecule that stands for one site of a surface, and its other groups only cap the bonds that would go on into the solid. It's free in the gas, so it lacks the solid's stiffness, crowding and neighbouring sites, and a cap that bends round and binds can set a value or a trend. Each molecule is taken as a monomer, though some dimerise, as many of Al's do. The entropies and rates are those of two free molecules, so they don't give a chance of sticking to a surface. The reaction was listed by rule, so the same pair may react faster in another way, and its molecules may never have been made. A complex may be held by a cap, and needn't be the lowest. Formulas show which atoms were joined at the start, and no multiple bonds.", "method": {"program": "PySCF 2.15.1, in Gaussian basis sets with density fitting. Elements beyond Kr have scalar-relativistic core potentials, and lighter ones no relativity.", "search": "The learned potential OrbMol-v2 searched each molecule's shapes, conformers and spins. It sought the path from random guesses with the bonds half made, and by drawing the free molecules together, and followed each saddle down on both sides. Isomers of one complex are taken to interconvert freely.", "structures": "The lowest few forms of each molecule and the lowest path's saddles were relaxed in ωB97X-D3(BJ), in def2-TZVP with def2-SVP on C and H. So were that path's intermediates, and the reactants' complex and the deepest one where the potential binds them by over 34 kJ/mol, in one whole spin. That functional also gave the harmonic vibrations (by finite differences), the dipoles, the Mayer bond orders and the Hirshfeld charges, whose free atoms are spherical, spin-restricted Hartree–Fock ones.", "energies": "Single points on those structures in def2-TZVPD, with no counterpoise correction. ωB97M-V is the main method, and each molecule has the spin that is lowest in it. Open shells are unrestricted, and so is a singlet saddle, pair's complex or molecule with a partly filled d shell, where ωB97X-D3(BJ) finds that lower. Those states were tested for stability only in that functional, from which the others start. The d⁰ molecules of Cr, Ru and Os were tested too, unless a doubt says otherwise, but are taken as open shells only where all four functionals prefer that by 8 kJ/mol or more, since exact exchange favours it. Other singlet molecules are restricted and untested. r²SCAN has no exact exchange, and usually puts barriers too low. Spin–orbit coupling is left out, but for the levels of free O, OH and halogen atoms, which are from separate first-order PBE0 runs in our DFT code.", "thermal_terms": "Ideal gases at 1 bar, of rigid rotors with unscaled harmonic vibrations, each in one conformer. The entropy of modes under about 100 cm⁻¹ is damped by Grimme's formula. All the methods share these terms.", "rates": "Transition-state theory from the free reactants over each saddle, with Eckart's tunnelling. That is in series with their meeting, as hard spheres 5 Å across, and with the products' parting, by detailed balance with such a meeting (or for a single product, with its falling apart at kT/h). They're forward rates, in the limit of high pressure, with any complex in a steady state. An error of 10 kJ/mol changes one eightfold at 300 °C. The shared entropies' error can be tenfold too, and isn't in the spread."}, "known_errors": ["Against measurements on small molecules, ωB97M-V missed three of our five marks. Its reaction enthalpies are off by 7 kJ/mol on average (8%) in 27 cases with no transition metal, which passed, and by 20 (24%) in 14 with one, which missed. Its 16 rates of abstraction are off threefold on average, which passed. Its 12 other rates are off twentyfold, and their changes between like cases by 106%, which missed. The worst are its only two of transition metals: Ti(NMe2)4 with NH3 is ten million times too slow, for no known reason, and Fe(CO)4 with H2, which changes spin, 20,000 times too fast. Its 20 activation energies are off by 7 kJ/mol (42%), which missed. In that order CCSD(T), which lacks that Ti case, is off by 6%, 16%, elevenfold, eightfold and 21%. Four more cases have no calculated rate. Nearly all the rates are of silanes and germanes, and none is of Mo, W, Ru, Rh or Ir, nor of an exchange between centres, a silylation, an addition to an oxo or a transfer of O.", "In 47 random cases with a rate, most of them small, a separate search from other random starts gave one over ten times higher in 1 (2%), by 300,000 times, and over ten times lower in 2.", "DFT refines only the potential's lowest saddle for a stage, unless that fails. ", "No site's model was checked against a measurement on a surface. So a small difference between two sites may be chance."], "molecules": {"Si(OCH3)3(CH2CH2CH3)": {"spin": "singlet", "reacting_bonds": ["Si–O 1.64 Å, order 1.21"], "charges_e": ["Si +0.51"], "dipole_D": 1.36, "symmetry_number": 1}, "cyclo[CH2SiH2CH2SiH2]": {"spin": "singlet", "reacting_bonds": ["Si–C 1.89 Å, order 1.03"], "charges_e": ["Si +0.34"], "dipole_D": 0.4, "symmetry_number": 2}, "Si(OCH3)2(CH2CH2CH3)(CH2SiH2CH2SiH2OCH3)": {"spin": "singlet", "reacting_bonds": ["Si–C 1.85 Å, order 1.09", "Si–O 1.66 Å, order 1.06"], "charges_e": ["Si +0.46", "Si +0.39"], "dipole_D": 1.42, "symmetry_number": 1}}, "the_parted_bond_in_the_product": "Si–O 4.40 Å, order 0.00", "reaction_enthalpy_at_298_K_kJ_mol": {"ωB97M-V": -87.2, "PW6B95-D3(BJ)": -78.1, "PBE0-D3(BJ)": -87.1, "r²SCAN-D4": -84.9, "range": "9.1 kJ/mol, 11% of their mean size", "signs": "agree"}, "of_which_zero_point_kJ_mol": 6.2, "reaction_entropy_at_298_K_J_mol_K": -167.7, "ωB97M-V_reaction_free_energy_at_1_bar_kJ_mol": {"100 °C": -23.5, "200 °C": -5.3, "300 °C": 13.0, "400 °C": 31.4}, "paths": [{"whole_spin": "singlet", "tries": 224, "path": "The lowest found. A lower one may exist.", "stages": [{"saddle_between": "the reactants' complex and the product, by descents on the potential, whose saddle is like this one", "imaginary_mode_cm-1": "192i", "enthalpy_over_the_free_reactants_at_298_K_kJ_mol": {"ωB97M-V": 140.8, "PW6B95-D3(BJ)": 135.6, "PBE0-D3(BJ)": 142.4, "r²SCAN-D4": 143.1, "range": "7.5 kJ/mol, 5% of their mean size", "signs": "agree"}, "of_which_zero_point_kJ_mol": 10.7, "entropy_at_298_K_J_mol_K": -225.2, "parting": ["Si–O 1.79 Å, order 0.70", "Si–C 2.27 Å, order 0.52"], "forming": ["Si–C 2.40 Å, order 0.42", "Si–O 1.80 Å, order 0.66"], "charge_on_the_first_reactants_atoms_e": 0.16, "structure_Å": "C 0.00 0.00 0.00; H 0.80 0.10 0.75; H -0.71 -0.76 0.37; H -0.54 0.96 -0.04; C 0.57 -0.39 -1.37; H -0.26 -0.48 -2.09; H 1.22 0.42 -1.73; C 1.37 -1.69 -1.32; H 1.80 -1.91 -2.32; H 2.23 -1.57 -0.65; Si 0.39 -3.21 -0.82; O 0.53 -4.66 -1.87; C -0.32 -4.93 -3.01; H -1.28 -5.33 -2.68; H -0.46 -3.99 -3.55; H 0.20 -5.67 -3.63; O -0.14 -3.49 0.70; C 0.52 -3.65 1.94; H -0.26 -3.72 2.72; H 1.13 -4.57 1.97; H 1.16 -2.78 2.17; O -1.09 -2.78 -1.48; C -2.33 -3.25 -1.02; H -3.09 -3.08 -1.81; H -2.64 -2.72 -0.11; H -2.31 -4.33 -0.79; C 3.01 -6.67 -1.23; H 3.08 -7.76 -1.18; H 3.35 -6.32 -2.22; Si 3.72 -5.55 0.07; H 3.52 -6.11 1.44; H 5.16 -5.18 -0.06; C 2.52 -4.18 -0.30; H 2.97 -3.71 -1.19; H 2.54 -3.43 0.51; Si 1.29 -5.98 -0.91; H 0.82 -6.16 0.49; H 0.38 -6.96 -1.62"}]}], "rates": {"°C": [100, 200, 300, 400], "log10_rate_constant_cm3_per_molecule_and_s": {"ωB97M-V": [-37.8, -33.4, -30.4, -28.3], "PW6B95-D3(BJ)": [-37.1, -32.8, -30.0, -27.9], "PBE0-D3(BJ)": [-38.0, -33.5, -30.6, -28.4], "r²SCAN-D4": [-38.1, -33.6, -30.6, -28.5], "range": [1.0, 0.8, 0.6, 0.6]}, "ωB97M-V_log10_chance_per_collision": [-28.3, -23.9, -21.0, -18.9], "ωB97M-V_limited_at_300_°C_by": "a saddle", "ωB97M-V_tunnelling_factor_at_the_highest_saddle": [1.0, 1.0, 1.0, 1.0]}, "run_times": ["search over shapes, conformers and spins, with the learned potential OrbMol-v2, 2 runs (26 to 38 atoms): 118 to 299 s each on 16 vCPUs (AMD EPYC).", "ωB97X-D3(BJ) relaxations and vibrations, and single points in four functionals, in PySCF (26 atoms): 1,726 s on 8 vCPUs (AMD EPYC).", "search over shapes, conformers and spins, with the learned potential OrbMol-v2 (12 atoms): 24 s on 4 vCPUs (AMD EPYC).", "ωB97X-D3(BJ) relaxations and vibrations, and single points in four functionals, in PySCF (12 atoms): 348 s on 4 vCPUs (AMD EPYC).", "ωB97X-D3(BJ) relaxations and vibrations, and single points in four functionals, in PySCF (38 atoms): 3,080 s on 32 vCPUs (AMD EPYC).", "search for a reaction's path, with the learned potential OrbMol-v2, 2 runs (38 atoms): 1,815 to 2,395 s each on 16 vCPUs (AMD EPYC, Intel Xeon).", "ωB97X-D3(BJ) saddle search and vibrations, and single points in four functionals, in PySCF (38 atoms): 8,860 s on 32 vCPUs (AMD EPYC)."]}